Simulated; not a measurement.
{"series": "A film of a polar (Pca2₁) fluorite-type crystal (001), 8 cation planes thick, at the polar bulk's lattice, between Si-ended MoSi₂(001) electrodes, polarised upwards, with one O moved from the film's outermost layer into the electrode at the bottom face", "what_changes": "the film", "about": "These values are gathered from the members' own records, and the series may have further members that aren't given here. A pair of members is compared in the methods that have both. The methods disagree on it if two put it in opposite orders, each by more than any stated margin, and it's otherwise too close to tell if one is within that margin. Signs are counted likewise. A percentage is null where the mean size is within the margin. Agreement between methods doesn't show that they're right.", "quantities": [{"quantity": "the energy to make the defect, in eV", "methods_and_checks": ["Each is a shorted, periodic stack at 0 K, relaxed in r²SCAN+rVV10 in VASP from one domain, with interfaces that the learned potential PET-MAD proposed. The other methods are single points on that structure. The electrodes are strained onto the film, by amounts and in cells that can differ between members. An alloy is one ordered arrangement. A stack with an electrode of pure Fe, Co or Ni has collinear spin, and any other has no spin, even if it's magnetic. A defect can trade electrons with the electrodes, and a charged one is then a sheet of charge, which can cost more than a dilute one would. Against measurements of which electrode takes more oxygen from Hf₀.₅Zr₀.₅O₂, three of four pairs are in the right order, which just misses our mark. TiN rightly comes before RuO₂, Mo and Pt, but W wrongly comes after Pt, by 0.3 eV (9%). Faces of nearly the same energy can have very different barriers, and the search can miss a lower one. Between HfO₂, Hf₀.₅Zr₀.₅O₂ and ZrO₂ on one electrode, beyond the usual shift between those films, 30% of the barriers differed by over 0.25 eV (14% of their mean), and the worst by 2.5 eV, which can reverse the change on switching. So such a difference may come from the face that was found, and not from the film or electrode."], "members": [{"member": "HfO₂", "note": "There is one in 52 Å², and the emptied site is -1.7 Å above the bottom cation plane and the atom is -5.0 Å above the bottom cation plane. Its cell has 52 Å², with an electrode strained by up to 3%. It has doubts on a distorted electrode.", "r²SCAN+rVV10": 3.91, "PBEsol": 3.54, "LDA": 3.42, "RPBE": 3.63}, {"member": "Hf₀.₅Zr₀.₅O₂", "note": "There is one in 53 Å², and the emptied site is -1.7 Å above the bottom cation plane and the atom is -5.0 Å above the bottom cation plane. Its cell has 53 Å², with an electrode strained by up to 4%. It has doubts on a distorted electrode.", "r²SCAN+rVV10": 3.76, "PBEsol": 3.41, "LDA": 3.31, "RPBE": 3.46}], "agreement": {"margin": 0.05, "all methods": {"on_each_member's_sign": {"agree": 2, "disagree": 0}, "on_each_pair's_order": {"agree": 1, "disagree": 0}}, "PBEsol against r²SCAN+rVV10": {"on_each_member's_sign": {"agree": 2, "disagree": 0}, "on_each_pair's_order": {"agree": 1, "disagree": 0}, "mean_difference": -0.36, "mean_absolute_difference_as_percent_of_the_mean_size": 9.4, "mean_absolute_difference_in_changes_between_members_as_percent_of_their_mean_size": 13.3}, "LDA against r²SCAN+rVV10": {"on_each_member's_sign": {"agree": 2, "disagree": 0}, "on_each_pair's_order": {"agree": 1, "disagree": 0}, "mean_difference": -0.47, "mean_absolute_difference_as_percent_of_the_mean_size": 12.3, "mean_absolute_difference_in_changes_between_members_as_percent_of_their_mean_size": 26.7}, "RPBE against r²SCAN+rVV10": {"on_each_member's_sign": {"agree": 2, "disagree": 0}, "on_each_pair's_order": {"agree": 1, "disagree": 0}, "mean_difference": -0.29, "mean_absolute_difference_as_percent_of_the_mean_size": 7.6, "mean_absolute_difference_in_changes_between_members_as_percent_of_their_mean_size": 13.3}}}]}